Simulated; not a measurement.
{"film": "amorphous In–Ga–Zn oxide (In:Ga:Zn = 10:1:1)", "defect": "one added Cl", "method": "Plane-wave PAW DFT in our DFT code, at the one k-point (¼, ¼, ¼) and at the film's own fixed lattice. r²SCAN found the structures, with the middle of a smooth cutoff at 330 eV in the searches and then at 540 eV. HSE06, DD-PBE0 and HISS are single points at those structures, at 510 eV. DD-PBE0 has 1/ε∞ = 0.25 of exact exchange, by the film's calculated ε∞, and HISS is a double range-separated hybrid. An even number of electrons was relaxed without spin, and then tested for a lower magnetic state in r²SCAN, but not in the hybrids. \"HSE06, relaxed\" is no single point, but has each structure converged again in HSE06. At each charge DFT relaxed starting structures about the site. Where a first round of those gave a form of the wanted sort, with an even number of electrons, a learned potential proposed more. The lowest form of that sort was taken, which needn't be the lowest in the cell. Where hops were searched, it then settled, step by step, into any lower minimum that it reaches with its charge kept, either over less than 0.2 eV or, if that minimum is no hop away, by a way no higher than its lowest hop. The film wasn't annealed about it. Only the ion Cl⁻ was searched, between the film's atoms or in the place of an O that it pushes out. The first starts lay within about 3.5 Å of the chosen O, and were followed wherever they relaxed to. A hop moves the defect by over 1.5 Å, or changes which anions are bonded to each other. It keeps its charge all the way, and in r²SCAN has a barrier back of at least 0.15 eV. Ways on which the charge leaves for a band weren't aimed at, and don't count. A move of under 2.5 Å counts only if the ion both loses a metal and gains one. Changing places with an O was hardly searched. A hop may only cross the void that it's in, and leaving that can take several times as much, so the lowest doesn't show how mobile it is. A hop's barrier is r²SCAN's highest saddle over the start, with no zero-point energy or correction for images. Where it has several, those within 0.1 eV of that one were tested too, and some lower ones, as where its prefactor is large. Its rate adds the waiting time over any of them that lengthens the wait by a quarter or more in some method. An untested one may still be the slowest. A rate is along that one way, and counts no time in any minimum but the start. A hop's end may fall further. A single hop may be undone, so these aren't the activation energies of diffusion. Rates are from harmonic transition-state theory with quantum modes and no thermal expansion, times Skodje and Truhlar's tunnelling factor for a parabolic barrier. A prefactor is one saddle's rate divided by exp(−barrier/kT), so it includes the zero-point energy, which the barrier leaves out. Every method's rate has r²SCAN's prefactor, in which any other mode within 15 cm⁻¹ of zero counts as 15. A hop is a site's lowest of its sort in r²SCAN, even where the defect would sooner ionise. A site has no value where none of that sort was converged, and may have none where its search suggests a lower one, so those that have one needn't be typical. Nor has it one in a method in which the hop is shallow, with a filled level at its start or a counted saddle over the conduction edge or within 0.3 eV of it. Of a site's hops that end with the same sort of bonds among anions, only the lowest counts, and none does where a lower way was left unjoined. Two sites that lead to one form and hop count once. Each quantity is over the sites that have it in all the methods shown, if there are at least four, and a method that lacks over a fifth of its sites isn't shown. Any groups are by the metals about the defect's anion at the start.", "film's_making": "The film is modelled by 7 cubic, periodic and stoichiometric cells of 177 atoms, with no surface and no hydrogen of their own. A learned potential cooled each from a melt, at 30 K/ps from 1,900 to 700 K, at no pressure. Most compositions were cooled more slowly, but those like this one then tend to crystallise. 1 more of this film's cells was dropped for beginning to crystallise. r²SCAN relaxed the cells to zero pressure, though a cube keeps a shear stress of about 1 GPa, and aged them: it put a vacancy (neutral, and +2) or a proton at each O, or a hydride beside each metal atom, relaxed, undid that and relaxed again, and kept any form that was over 0.04 eV lower with no O–O or metal–metal bond. A wider search can still find lower ones. A sputtered or ALD film isn't made so, and its structure may differ.", "known_errors": {"hops": "At 14 sites of seven such defects in two compositions, r²SCAN's search was repeated with about twice the starts and paths. Two, of F and Cl in an O's place, found lower starts and hadn't ended. Of the others' 14 lowest barriers, eight stayed within 0.05 eV, and six fell, by 3 to 23%, so a lower hop is often missed. Converged again in cells four times as large, in r²SCAN at the lower cutoff, 13 barriers moved by 0.06 eV (root mean square; 4% of their mean), and one of them by about 20%. Another, which moves 26 atoms, didn't converge there. At the same structures, 94 r²SCAN barriers, none of them O₂'s, differed in VASP by 0.05 eV (root mean square; 4% of their mean), and the oxide ion's by 9%. Against the RPA at the same structures, 131 barriers of F, Cl, N₂ and the oxide ion differed by 8% in r²SCAN, 4% in HSE06, 5% in DD-PBE0 and 14% in HISS (root mean squares, over their mean of 1.3 eV). These defects' prefactors weren't tested, and nor was the harmonic approximation."}, "lab_check": {"hops": "We know of no measured barrier or rate that is surely this defect's, so these values are unchecked."}, "density_g/cm³": 6.57, "sites": "7 in 7 cells, each an O that was chosen at random, apart from its cell's others", "of_which_are_in_a_lower_form_of_their_cell,_to_which_the_defect_led,_and_needn't_be_typical": 2, "sites_at_which_a_hop_was_found,_by_charge": {"−1": 7}, "the barrier of the lowest hop found at charge −1 (Cl moves to another place), in eV": {"sites": 7, "mean": {"r²SCAN": 1.9, "HSE06": 1.89, "DD-PBE0": 1.89, "HISS": 1.94, "HSE06, relaxed": 1.88}, "standard_deviation": {"r²SCAN": 0.64, "HSE06": 0.65, "DD-PBE0": 0.65, "HISS": 0.7, "HSE06, relaxed": 0.63}, "least": {"r²SCAN": 0.52, "HSE06": 0.53, "DD-PBE0": 0.54, "HISS": 0.57, "HSE06, relaxed": 0.56}, "most": {"r²SCAN": 2.5, "HSE06": 2.54, "DD-PBE0": 2.54, "HISS": 2.6, "HSE06, relaxed": 2.52}}, "log10 of the rate per second of the lowest hop found at charge −1 (Cl moves to another place), at 100 °C": {"sites": 7, "mean": {"r²SCAN": -12.3, "HSE06": -12.1, "DD-PBE0": -12.1, "HISS": -12.8, "HSE06, relaxed": -12.0}, "standard_deviation": {"r²SCAN": 8.2, "HSE06": 8.2, "DD-PBE0": 8.2, "HISS": 8.7, "HSE06, relaxed": 8.0}}, "log10 of the rate per second of the lowest hop found at charge −1 (Cl moves to another place), at 250 °C": {"sites": 7, "mean": {"r²SCAN": -4.9, "HSE06": -4.8, "DD-PBE0": -4.8, "HISS": -5.3, "HSE06, relaxed": -4.7}, "standard_deviation": {"r²SCAN": 5.7, "HSE06": 5.7, "DD-PBE0": 5.7, "HISS": 6.0, "HSE06, relaxed": 5.6}}, "log10 of the rate per second of the lowest hop found at charge −1 (Cl moves to another place), at 400 °C": {"sites": 7, "mean": {"r²SCAN": -0.8, "HSE06": -0.7, "DD-PBE0": -0.7, "HISS": -1.1, "HSE06, relaxed": -0.6}, "standard_deviation": {"r²SCAN": 4.4, "HSE06": 4.3, "DD-PBE0": 4.3, "HISS": 4.5, "HSE06, relaxed": 4.2}}}